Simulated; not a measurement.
{"formula": "YPt2Al3", "space_group": "P6/mmm", "property": "Bader charges", "method": {"name": "r²SCAN, with Bader's analysis of the density", "program": "our DFT code", "known_error": "In our tests on over 100 crystals, our DFT code's and VASP's mean charges of an element differed by 0.01 e in the median, and by about 0.3 e at most, in perchlorates, where our DFT code's match a calculation with all the electrons."}, "notes": ["Sites are numbered by element in the order of the structure's list, and are given only where an element's atoms differ by 0.05 e or more.", "A Bader charge is not an oxidation state: in a salt it's usually smaller, and in an alloy it also counts how the atoms share the space.", "Our own script averages the atoms' charges, and gives any maximum of the density on a bond between two like atoms of a non-metal or metalloid to those atoms.", "Electrons between the atoms, as in an electride, count as an atom's unless the density has a maximum there.", "The values leave out spin–orbit coupling."], "structure": {"cell": {"a": 9.329, "c": 4.201}, "sites": [["Y", "1a", 0, 0, 0], ["Y", "2d", "1/3", "2/3", 0.5], ["Pt", "6l", 0.1853, 0.3706, 0], ["Al", "3f", 0.5, 0, 0], ["Al", "6k", 0.3016, 0, 0.5]], "relaxed_in": "r²SCAN", "starting_structure": "a guess, made by putting other elements into another crystal's structure, and relaxing or resizing it with learned potentials"}, "values": {"mean_charges_e": {"Y": 1.78, "Pt": -3.33, "Al": 1.62}, "charges_of_unlike_sites_e": {"Al1": 1.72, "Al2": 1.57}, "mean_basin_volumes_Å3": {"Y": 15.5, "Pt": 31.9, "Al": 8.8}}, "ground_state": {"method": "r²SCAN", "program": "our DFT code", "energy_above_hull_meV_per_atom": 22, "magnetic_order": "none"}, "run_times": {"this_property": ["Our DFT code, r²SCAN single point with Bader charges (18 atoms, 324 k-points): 89 s on 4 vCPUs (Intel Xeon)."]}}